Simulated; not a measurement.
{"property": "energy of slip along a plane", "host": "Y", "host_structure": "hcp", "slip": "slip by 1/3[2 -1 -1 0] on (0 0 0 1)", "series": ["The slip by 1/3[2 -1 -1 0] on (0 0 0 1) in hcp crystals", "Slip in hcp Y"], "definition": "It's the generalised stacking-fault energy: the excess over the perfect crystal, for each unit of area, as the crystal above a plane slips on that below. Its highest value is the unstable fault energy, and isn't a dislocation's Peierls barrier. On the straight path the atoms and the cell relax only along the normal. Its second half mirrors its first. On the free path they also relax sideways, at right angles to the vector. No atom relaxes along the vector, and the plane keeps its smallest cell, so a lower route may exist.", "method": "r²SCAN, with plane waves and PAW, in a leaning periodic cell of 8 atoms with no vacuum, and one slip plane in its 23 Å. The learned potential PET-MAD mapped 143 shifts, up to 1.3 Å to either side of the straight path. Its lowest route gave the free path's starts. The plane waves faded out smoothly about a cutoff of 300 eV, with Gaussian smearing of 0.2 eV, and energies are taken to zero width. It was relaxed on 13×13×2 (generalised) k-points, and its energy is on 23×23×4 (generalised). r²SCAN gives the perfect crystal a moment of up to 0.64 μB an atom, though it isn't a magnet, so every run was without spin. PBEsol, RPBE and LDA repeated the highest points as single points on r²SCAN's structures, at 300, 300 and 300 eV. The structures were scaled by 0.978 for PBEsol, 1.006 for RPBE and 0.963 for LDA, which brings the pure host to that functional's own volume. There is no spin–orbit coupling, and no vibration or temperature. Neighbours are listed out to 4.34 Å, or to 1.22 times the nearest one's distance if that is more.", "known_errors": "The energy of slip hasn't been checked against measurements. Cells half as long again moved six curves' tops by 0.3% on average. A search on a wider grid, with about four times the points, found no lower unbroken path for any of 20 curves drawn at random.", "geometry_r2SCAN": {"vector_in_the_printed_cells_ang": [-1.841, 3.189, 0.0], "its_length_ang": 3.682, "gap_between_the_atomic_planes_ang": 2.856}, "straight_path": {"highest_energy_mJ_per_m2": {"r2SCAN": 372, "PBEsol": 358, "RPBE": 361, "LDA": 336}, "agreement": "The methods agree on the sign. They span 36, or 10% of their mean size.", "its_share_of_the_vector": 0.5, "steepest_slope_r2SCAN_GPa": 3.56, "curve_r2SCAN": {"share_of_the_vector": [0.071, 0.143, 0.214, 0.286, 0.357, 0.429, 0.5], "energy_mJ_per_m2": [25.7, 95.8, 187, 272, 331, 362, 372], "restoring_stress_GPa": [1.94, 3.25, 3.51, 2.78, 1.63, 0.71, 0.0], "expansion_along_the_normal_ang": [0.01, 0.04, 0.1, 0.16, 0.22, 0.26, 0.27], "shortest_distance_across_the_plane_ang": ["Y–Y 3.44", "Y–Y 3.37", "Y–Y 3.33", "Y–Y 3.32", "Y–Y 3.33", "Y–Y 3.33", "Y–Y 3.33"]}, "at_the_highest_point_r2SCAN": {"on_the_coarser_mesh_mJ_per_m2": 372, "nearest_inequivalent_atoms": [{"element": "Y", "height_ang": -4.42, "neighbours_ang": "6 Y at 3.554, 6 Y at 3.682"}, {"element": "Y", "height_ang": -1.58, "neighbours_ang": "1 Y at 3.327, 3 Y at 3.554, 6 Y at 3.682, 2 Y at 4.225"}], "cell_ang": [[3.682, 0.0, 0.0], [1.841, 3.189, 0.0], [-0.921, 1.594, 23.12]], "atoms_ang": ["Y 1.841 1.063 1.412", "Y 3.682 2.126 4.274", "Y 1.841 1.063 7.121", "Y 3.682 2.126 9.969", "Y 0.921 2.657 13.122", "Y 2.762 3.720 15.970", "Y 0.921 2.657 18.818", "Y 2.762 3.720 21.679"]}}, "free_path": {"highest_energy_mJ_per_m2": {"r2SCAN": 198, "PBEsol": 169, "RPBE": 182, "LDA": 150}, "agreement": "The methods agree on the sign. They span 48, or 27% of their mean size.", "its_share_of_the_vector": 0.29, "curve_r2SCAN": {"share_of_the_vector": [0.071, 0.143, 0.214, 0.286, 0.357, 0.429, 0.5, 0.571, 0.643, 0.714, 0.786, 0.857, 0.929], "energy_mJ_per_m2": [25.6, 92.1, 164, 198, 184, 153, 140, 153, 184, 198, 164, 92.1, 25.6], "restoring_stress_GPa": [1.92, 2.95, 2.23, 0.26, -1.14, -1.01, 0.0, 1.01, 1.14, -0.26, -2.23, -2.95, -1.92], "expansion_along_the_normal_ang": [0.01, 0.04, 0.09, 0.12, 0.13, 0.12, 0.12, 0.12, 0.13, 0.12, 0.09, 0.04, 0.01], "move_to_the_side_ang": [-0.03, -0.13, -0.32, -0.6, -0.86, -1.02, -1.05, -1.02, -0.86, -0.6, -0.32, -0.13, -0.03], "shortest_distance_across_the_plane_ang": ["Y–Y 3.45", "Y–Y 3.40", "Y–Y 3.42", "Y–Y 3.50", "Y–Y 3.49", "Y–Y 3.52", "Y–Y 3.62", "Y–Y 3.52", "Y–Y 3.49", "Y–Y 3.50", "Y–Y 3.42", "Y–Y 3.40", "Y–Y 3.45"]}, "at_the_highest_point_r2SCAN": {"on_the_coarser_mesh_mJ_per_m2": 198, "nearest_inequivalent_atoms": [{"element": "Y", "height_ang": -4.34, "neighbours_ang": "5 Y at 3.557, 1 Y at 3.561, 6 Y at 3.682"}, {"element": "Y", "height_ang": -1.49, "neighbours_ang": "1 Y at 3.499, 1 Y at 3.516, 2 Y at 3.556, 1 Y at 3.561, 6 Y at 3.682, 1 Y at 4.263"}], "cell_ang": [[3.682, 0.0, 0.0], [1.841, 3.189, 0.0], [-0.011, 1.209, 22.968]], "atoms_ang": ["Y 1.841 1.063 1.361", "Y 3.682 2.126 4.223", "Y 1.841 1.063 7.076", "Y 3.687 2.128 9.928", "Y 1.830 2.271 12.910", "Y 3.675 3.337 15.763", "Y 1.834 2.274 18.615", "Y 3.675 3.337 21.477"]}}, "perfect_crystal_r2SCAN": {"space_group": "P6_3/mmc (194)", "unstrained_cell_to_which_the_indices_refer": {"a_ang": 3.682, "b_ang": 3.682, "c_ang": 5.712, "alpha": 90.0, "beta": 90.0, "gamma": 120.0}, "bulk_modulus_at_fixed_shape_and_sites_GPa": 40, "atoms": [{"element": "Y", "neighbours_ang": "6 Y at 3.561, 6 Y at 3.682"}]}, "run_times": ["r²SCAN relaxation of the perfect crystal, in the DFT code (2 atoms): 30 s on 8 vCPUs (AMD EPYC).", "a search of paths of slip on the learned potential PET-MAD (4 atoms): 18 s on 16 vCPUs (AMD EPYC).", "r²SCAN single points of the perfect crystal, in the DFT code (8 atoms): 23 s on 8 vCPUs (Intel Xeon).", "r²SCAN relaxations and single points along a slip, in the DFT code, 3 runs (8 atoms): 145 to 1,404 s each on 16 vCPUs (AMD EPYC, Intel Xeon, Intel Xeon 6975P-C).", "PBEsol search for the perfect crystal's volume, in the DFT code (2 atoms): 18 s on 8 vCPUs (Intel Xeon).", "PBEsol single points on r²SCAN's structures, in the DFT code (8 atoms): 47 s on 16 vCPUs (Intel Xeon).", "RPBE search for the perfect crystal's volume, in the DFT code (2 atoms): 19 s on 8 vCPUs (Intel Xeon).", "RPBE single points on r²SCAN's structures, in the DFT code (8 atoms): 38 s on 16 vCPUs (AMD EPYC).", "LDA search for the perfect crystal's volume, in the DFT code (2 atoms): 19 s on 8 vCPUs (Intel Xeon).", "LDA single points on r²SCAN's structures, in the DFT code (8 atoms): 46 s on 16 vCPUs (Intel Xeon)."]}